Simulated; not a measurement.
{"formula": "Y3PtCu3", "space_group": "Imm2", "property": "orbital make-up of the electronic states", "method": {"name": "r²SCAN, with Löwdin's projections of the states", "program": "our DFT code", "known_error": "In our tests on 61 crystals, our DFT code and VASP agreed within 0.05 eV on a centre and 1 point on a share nine times in ten, but another choice of orbitals often changes a share by 10 to 60% of itself, and typically moves a centre by 0.1 eV, or by 0.3 for an early metal's d and 0.7 for a metal's p."}, "notes": ["Our DFT code projects the states on free atoms' orbitals, made orthogonal by Löwdin's method, and our own script averages over energy, so counts and shares are approximate.", "A shell's centre is the mean energy of the middle 80% of its filled states, over all its element's atoms, and its marks are the means around their 10% and 90% points. Its count includes its share of the bonds, so a formally empty shell has one too.", "Energies are from the Fermi level, and states are counted down to −12 eV, or −17 for Y 4d. A shell may have gaps between its marks, so its centre is a mean and needn't be a level. Weight in a distant band can pull a mark far out, and the centre too.", "Densities of states are of both spins, and are converged to about 5%, except beside narrow peaks and in dips. Those at the Fermi level are averaged over about 0.1 eV, so beside a steep edge they take in its tail.", "The rest of the states lies in shells that aren't named, such as most elements' outer s, or in no orbital, as between the atoms. Most metals' empty p shells aren't projected on, so their neighbours' counts and shares take in part of that weight.", "The d shell of Y is wide enough to take in part of the neighbours' states, so its weight in the filled states and at the Fermi level can be too high.", "These states are calculated without spin–orbit coupling, which would split Pt 5d."], "structure": {"cell": {"a": 3.744, "b": 4.238, "c": 18.324}, "sites": [["Y", "2a", 0, 0, 0], ["Y", "2a", 0, 0, 0.367], ["Y", "2b", 0, 0.5, 0.179], ["Pt", "2b", 0, 0.5, 0.6171], ["Cu", "2a", 0, 0, 0.5353], ["Cu", "2a", 0, 0, 0.8223], ["Cu", "2b", 0, 0.5, 0.7525]], "relaxed_in": "r²SCAN", "starting_structure": "a guess, made by putting other elements into a known structure and scaling its cell"}, "values": {"filled_shells": {"Y 4d": {"electrons_per_atom": 2.1, "centre_eV": -2.22, "lower_mark_eV": -4.7, "upper_mark_eV": -0.2}, "Pt 5d": {"electrons_per_atom": 9.1, "centre_eV": -3.68, "lower_mark_eV": -4.8, "upper_mark_eV": -2.1}, "Cu 3d": {"electrons_per_atom": 9.7, "centre_eV": -3.21, "lower_mark_eV": -4.1, "upper_mark_eV": -2.4}}, "states_at_the_fermi_level_per_eV_per_atom": 0.73, "mean_states_per_eV_per_atom_in_ranges_from_the_fermi_level": {"−1.5 to 0 eV": 0.51, "−0.3 to 0 eV": 0.65, "0 to 0.3 eV": 0.74, "0 to 1.5 eV": 0.81}, "shares_at_the_fermi_level_percent": {"Y 4d": 65, "Cu 3d": 5, "Pt 5d": 3, "the rest": 28}, "states_at_the_fermi_level_per_eV_per_atom_of_its_element": {"Y 4d": 1.1, "Pt 5d": 0.15, "Cu 3d": 0.08}}, "ground_state": {"method": "r²SCAN", "program": "our DFT code", "energy_above_hull_meV_per_atom": 80, "magnetic_order": "none"}, "notes_on_the_results": {"notes": ["Within 1.5 eV of the Fermi level the density of states, per eV and atom and averaged over about 0.1 eV, is highest (0.91) at +0.75 eV. Within 1.5 eV of the Fermi level it is lowest (0.41) at the lower end of that range."]}, "run_times": {"this_property": ["Our DFT code, r²SCAN single point with density of states (7 atoms, 10×10×10 k-mesh, 18×18×18 k-mesh for the density of states): 88 s on 16 vCPUs (AMD EPYC)."]}}